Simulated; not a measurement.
{"material": "Imm2 Cu₂SnTe₃(121) on C2/c Ta₂O₅(100)", "family": "metals on semiconductors and insulators", "design": {"substrate": "Ta2O5", "film": "Cu2SnTe3", "fit": 1}, "method": "One abrupt interface between two stoichiometric slabs in vacuum, at 0 K, with the film strained to the substrate. Indices are on the axes of each space group's standard setting. Each crystal was relaxed beforehand in r²SCAN+rVV10 in VASP. The learned potential PET-MAD ranked its faces and endings, and with D3 chose the arrangement, and but for magnetic metals and some other magnets set the film's thinning and inner displacements and each slab's far face, which DFT holds as they are. r²SCAN+rVV10 in our DFT code (PAW, 480 eV, dipole correction) relaxed up to 6 Å on each side of the interface, and the same atoms of each slab alone, for up to three pairs of endings. The values are those of the pair with the highest work of separation less the cost of its two cuts, which is the potential's less what the bare slabs gain in DFT. Band edges are those of the unstrained bulk crystals in HSE06, plus any spin–orbit shift from r²SCAN in VASP, lined up by the atoms' potentials in each slab's middle, and followed to the interface along any field there.", "check_against_measurements": {"summary": "The barriers were compared with published measurements on 249 pairs, whatever face was measured and with a pair's two barriers related by its measured gap, and were 0.45 eV off for electrons and 0.53 for holes (root mean square), with the largest misses on wide gaps. Their differences between two substrates under one metal beat predicting none, though for electrons only narrowly without the gaps of over 5 eV, but those between two metals on one substrate didn't: they were 0.44 eV off against 0.38, though 70% of those measured at 0.2 eV or more had the right sign. The works were compared with those of 62 pairs, mostly from liquid drops on ceramics or glass and then raised by 28% (the median by which the solid metals' calculated surface energies exceed their liquids' measured surface tensions), and were 0.76 J/m² too high on average, most of all on nitrides, SiC and diamond, and their differences were worse than predicting none (1.04 against 0.54 J/m²). The dipole is unchecked. Where two metals' barriers were calculated to differ by 0.65 eV or more, the measured difference was typically a third of that, so a ranking of metals is the calculation's, and may not hold in real contacts. The 25 electron barriers that were calculated at 0.6 eV or less, with 1.5 eV or more for holes, were 0.5 eV too low on average. About a fifth of the library was added after this comparison: most of its magnets, ordered alloys and semimetals, every crystal of over 24 atoms, and those with Pr, Nd or a noble gas. Eleven electron barriers with those metals, seven of them Cr's, were then 0.77 eV off, or 0.43 without Cr on BN, which was 2.2 eV too low. Three more were stopped unfinished.", "properties": {"electron barrier": {"bar": "missed, with an error in a change of substrate of 0.63 eV, against a bar of 0.40 and 1.31 for predicting no change", "least_change_taken_as_resolved": "0.65 eV"}, "hole barrier": {"bar": "missed, with an error in a change of substrate of 0.80 eV, against a bar of 0.40 and 1.71 for predicting no change", "least_change_taken_as_resolved": "0.8 eV"}}, "failed": {"a barrier's change between two metals on one substrate": "an error of 0.44 eV, against a bar of 0.40 and 0.38 for predicting no change", "work of separation": "an error in a change of 1.04 J/m², against a bar of 0.45 and 0.54 for predicting no change"}}, "known_limit": "Against measurements of liquid metals on crystals with a gap, this method's works of separation did worse than predicting no change. They are those of ideal, clean faces, and can be many times the measured ones, above all on diamond, SiC and nitrides. Our DFT code often warns that a k-mesh, which is shifted off Γ, lacks the crystal's symmetry. For 107 bulk crystals with that warning, the HSE06 gaps were within 0.1 eV of VASP's. Its effect on the slabs is untested.", "warnings": ["This is the B form of Ta₂O₅, which is made under pressure, and not the form of usual films.", "Nothing tests how far the two crystals would react in time, or whether this interface could be grown. Other faces, endings or oxygen contents can give very different values."], "caution": "Some of these results are doubtful; see the notes after them.", "substrate": {"formula": "Ta2O5", "space_group": "C2/c", "lattice_lengths_A": [12.798, 4.838, 5.511], "face": "(100)", "cells_in_the_ending": 1, "outer_planes_before_relaxing": "O₂, Ta₂ at 0.8 Å, O₂ at 1.2 Å, O₂ at 2.5 Å", "on_the_relaxed_bare_face": "each element's outermost atom lies at a depth of 0.0 Å for O and 0.8 Å for Ta", "hse06_gap_eV": 4.69, "r2scan_rvv10_gap_without_spin_orbit_coupling_eV": 3.68, "spin_orbit_coupling_included": true, "bare_ionisation_energy_eV": 8.92, "bare_electron_affinity_eV": 4.23}, "film": {"formula": "Cu2SnTe3", "space_group": "Imm2", "lattice_lengths_A": [4.349, 12.919, 6.039], "face": "(121)", "cells_in_the_ending": 1, "outer_planes_before_relaxing": "Te, Sn at 0.3 Å, Te at 0.9 Å, Cu at 1.3 Å", "on_the_relaxed_bare_face": "each element's outermost atom lies at a depth of 0.0 Å for Te, 0.1 Å for Sn and 1.8 Å for Cu", "note": "The lattice lengths are the unstrained crystal's, and the bare levels the strained film's.", "bare_work_function_eV": 4.78}, "fit": "1 cell of Cu₂SnTe₃(121) on 2 of Ta₂O₅(100), with [10-1] along [011], in 53.3 Å² and 108 atoms; the film is strained by +0.1% and −2.8% in the plane and +1.2% along its normal", "values": {"electron_barrier_eV": 0.29, "hole_barrier_eV": 4.4, "work_of_separation_J_per_m2": 0.43, "shortest_distance_across_A": 2.19, "interface_dipole_eV": 0.26}, "standard_errors": {"electron_barrier_eV": 0.2, "hole_barrier_eV": 0.2, "interface_dipole_eV": 0.2}, "definitions": {"electron_barrier_eV": "The substrate's conduction edge less the Fermi level.", "hole_barrier_eV": "The Fermi level less the substrate's valence edge.", "work_of_separation_J_per_m2": "The energy to part the interface into two relaxed slabs, with the film still strained.", "shortest_distance_across_A": "The shortest distance between an atom of the substrate and one of the film.", "interface_dipole_eV": "How far joining raises the film's levels against the substrate's, from where a common vacuum level puts them.", "standard_errors": "Rough allowances for tied endings, a field in a slab, charge in r²SCAN's bands or a semimetal's gap on the k-mesh. They aren't statistical, and leave out the method's own error."}, "search": ["the learned potential PET-MAD, with D3's dispersion, relaxed 32 placings, and has a work of separation of 0.54 J/m² for this one", "Ta₂O₅ ends, before relaxing and in one cell of its face, in O₂, Ta₂ at 0.8 Å, O₂ at 1.2 Å, O₂ at 2.5 Å", "Cu₂SnTe₃ ends, before relaxing and in one cell of its face, in Te, Sn at 0.3 Å, Te at 0.9 Å, Cu at 1.3 Å"], "other_endings": [], "bonding": "shortest distance across 2.19 Å (Sn–O, the film's atom first); contacts within 1.17 times their covalent radii and 0.7 Å of both atoms' shortest: Sn–O 1.9 per nm² at 2.19 Å, Te–Ta 1.9 per nm² at 2.99 Å", "structure": {"cell_A": [[4.838, 5.511, 0.0], [-4.838, 5.511, 0.0], [0.0, 0.0, 44.8]], "symbols": "O O Ta Ta O O O O O O Ta Ta O O O O Ta Ta O O O O O O Ta Ta O O O O Ta Ta O O O O O O Ta Ta O O O O Ta Ta O O O O O O Ta Ta O O O O Ta Ta O O O O O O Ta Ta O O O O Ta Ta O O O O O O Ta Ta O O Cu Te Cu Te Sn Te Cu Te Cu Te Sn Te Cu Te Cu Te Sn Te Cu Te Cu Te Sn Te", "substrate_atoms": 84, "positions_from_the_learned_potential_A": [[0.14, 5.14, 6.72], [-0.15, 7.9, 6.72], [1.07, 3.65, 7.53], [-1.08, 6.4, 7.53], [-2.57, 7.63, 7.53], [2.56, 4.88, 7.53], [-0.5, 6.5, 9.32], [0.49, 3.74, 9.32], [-2.14, 8.37, 10.66], [-2.7, 5.62, 10.66], [-1.19, 6.85, 11.06], [1.2, 4.09, 11.06], [-0.35, 10.56, 11.87], [0.35, 2.29, 11.87], [-2.07, 6.73, 12.98], [2.07, 3.98, 12.98], [3.61, 4.94, 13.79], [1.23, 2.19, 13.79], [-0.27, 8.93, 14.18], [0.27, 0.66, 14.18], [1.96, 2.55, 15.52], [2.88, 5.3, 15.52], [0.27, 4.44, 16.87], [-0.27, 7.19, 16.87], [1.23, 2.91, 17.25], [-1.23, 5.66, 17.25], [-2.77, 6.63, 18.07], [2.77, 3.88, 18.07], [0.34, 2.8, 19.19], [-0.34, 5.55, 19.19], [-3.64, 6.51, 20.01], [-1.2, 9.25, 19.94], [2.14, 4.98, 20.4], [-2.12, 7.73, 20.38], [-0.48, 9.66, 21.7], [0.54, 1.37, 21.76], [-2.17, 5.84, 23.45], [2.2, 3.12, 23.35], [-1.08, 9.75, 23.45], [1.12, 1.51, 23.57], [-0.21, 8.21, 24.28], [0.16, 5.4, 24.52], [0.14, 10.65, 6.72], [-0.15, 2.39, 6.72], [1.07, 9.16, 7.53], [3.75, 6.4, 7.53], [2.27, 7.63, 7.53], [-2.28, 4.88, 7.53], [-0.5, 0.99, 9.32], [0.49, 9.25, 9.32], [-2.14, 2.86, 10.66], [2.14, 5.62, 10.66], [3.64, 6.85, 11.06], [1.2, 9.61, 11.06], [-0.35, 5.05, 11.87], [0.35, 7.8, 11.87], [2.77, 6.73, 12.98], [-2.77, 3.98, 12.98], [-1.23, 4.94, 13.79], [1.23, 7.7, 13.79], [-0.27, 3.41, 14.18], [0.27, 6.17, 14.18], [1.96, 8.06, 15.52], [-1.96, 5.3, 15.52], [0.27, 9.95, 16.87], [-0.27, 1.68, 16.87], [1.23, 8.42, 17.25], [3.61, 5.66, 17.25], [2.07, 6.63, 18.07], [-2.07, 3.88, 18.07], [0.36, 8.31, 19.19], [4.49, 5.56, 19.19], [1.21, 6.48, 19.95], [-1.22, 3.74, 19.94], [-2.7, 4.98, 20.4], [2.69, 7.73, 20.41], [-0.46, 4.15, 21.69], [0.48, 6.83, 21.74], [2.54, 5.81, 23.6], [-2.66, 3.08, 23.31], [-1.14, 4.23, 23.41], [1.08, 7.04, 23.48], [-0.28, 2.73, 24.23], [-4.65, 5.45, 24.24], [1.87, 3.09, 36.72], [-1.58, 7.13, 38.08], [-3.18, 6.05, 36.41], [-2.56, 3.6, 36.82], [0.27, 7.43, 36.03], [1.07, 4.87, 35.25], [-1.05, 3.48, 34.8], [-0.04, 1.1, 34.63], [3.04, 5.03, 33.66], [-0.72, 8.25, 33.42], [-2.84, 6.5, 32.73], [-1.76, 3.97, 32.39], [1.07, 8.14, 31.57], [1.93, 5.73, 31.45], [0.03, 4.26, 30.58], [1.09, 1.96, 30.24], [3.86, 5.69, 29.45], [0.12, 8.66, 29.29], [-1.83, 7.28, 28.55], [-1.06, 4.89, 28.35], [2.2, 8.52, 27.91], [3.16, 6.48, 26.83], [0.92, 4.76, 26.38], [1.72, 2.14, 26.46]], "relaxed_positions_A": [[0.14, 5.14, 6.72], [-0.15, 7.9, 6.72], [1.07, 3.65, 7.53], [-1.08, 6.4, 7.53], [-2.57, 7.63, 7.53], [2.56, 4.88, 7.53], [-0.5, 6.5, 9.32], [0.49, 3.74, 9.32], [-2.14, 8.37, 10.66], [-2.7, 5.62, 10.66], [-1.19, 6.85, 11.06], [1.2, 4.09, 11.06], [-0.35, 10.56, 11.87], [0.35, 2.29, 11.87], [-2.07, 6.73, 12.98], [2.07, 3.98, 12.98], [3.61, 4.94, 13.79], [1.23, 2.19, 13.79], [-0.27, 8.93, 14.18], [0.27, 0.66, 14.18], [1.96, 2.55, 15.52], [2.88, 5.3, 15.52], [0.27, 4.44, 16.87], [-0.27, 7.19, 16.87], [1.23, 2.91, 17.25], [-1.23, 5.66, 17.25], [-2.77, 6.63, 18.07], [2.77, 3.88, 18.07], [0.35, 2.81, 19.18], [-0.34, 5.57, 19.18], [-3.66, 6.53, 20.03], [-1.19, 9.28, 19.97], [2.14, 4.99, 20.39], [-2.12, 7.75, 20.37], [-0.46, 9.65, 21.7], [0.52, 1.36, 21.75], [-2.18, 5.83, 23.43], [2.22, 3.08, 23.24], [-1.08, 9.72, 23.46], [1.12, 1.51, 23.6], [-0.22, 8.19, 24.29], [0.15, 5.39, 24.51], [0.14, 10.65, 6.72], [-0.15, 2.39, 6.72], [1.07, 9.16, 7.53], [3.75, 6.4, 7.53], [2.27, 7.63, 7.53], [-2.28, 4.88, 7.53], [-0.5, 0.99, 9.32], [0.49, 9.25, 9.32], [-2.14, 2.86, 10.66], [2.14, 5.62, 10.66], [3.64, 6.85, 11.06], [1.2, 9.61, 11.06], [-0.35, 5.05, 11.87], [0.35, 7.8, 11.87], [2.77, 6.73, 12.98], [-2.77, 3.98, 12.98], [-1.23, 4.94, 13.79], [1.23, 7.7, 13.79], [-0.27, 3.41, 14.18], [0.27, 6.17, 14.18], [1.96, 8.06, 15.52], [-1.96, 5.3, 15.52], [0.27, 9.95, 16.87], [-0.27, 1.68, 16.87], [1.23, 8.42, 17.25], [3.61, 5.66, 17.25], [2.07, 6.63, 18.07], [-2.07, 3.88, 18.07], [0.36, 8.32, 19.18], [4.49, 5.57, 19.18], [1.2, 6.51, 19.98], [-1.21, 3.77, 19.96], [-2.69, 5.0, 20.39], [2.69, 7.75, 20.4], [-0.46, 4.15, 21.69], [0.5, 6.83, 21.76], [2.53, 5.76, 23.57], [-2.65, 3.06, 23.36], [-1.13, 4.24, 23.43], [1.09, 7.02, 23.51], [-0.27, 2.73, 24.21], [-4.64, 5.43, 24.21], [1.88, 3.09, 36.73], [-1.57, 7.13, 38.09], [-3.17, 6.05, 36.43], [-2.55, 3.61, 36.83], [0.28, 7.43, 36.05], [1.08, 4.87, 35.27], [-1.04, 3.49, 34.81], [-0.03, 1.11, 34.65], [3.05, 5.03, 33.68], [-0.71, 8.26, 33.43], [-2.83, 6.5, 32.74], [-1.75, 3.97, 32.4], [1.08, 8.15, 31.59], [1.92, 5.74, 31.48], [0.03, 4.27, 30.6], [1.12, 1.99, 30.25], [3.88, 5.68, 29.51], [0.14, 8.65, 29.29], [-1.82, 7.27, 28.58], [-1.1, 4.88, 28.37], [2.18, 8.51, 27.89], [3.14, 6.49, 26.82], [0.92, 4.75, 26.45], [1.76, 2.13, 26.44]], "largest_force_eV_per_A": 0.041}, "notes_on_the_results": {"warnings": ["The Fermi level has reached r²SCAN's own conduction band, whose carriers hold it back, so the barriers are less sure. The edges are read just behind the relaxed atoms.", "Cu₂SnTe₃ has few states at its Fermi level, which its faces, strain or doping can therefore move, and it's calculated without spin–orbit coupling."]}, "run_times": ["structure search with the learned potential PET-MAD and D3 (108 atoms): 178 s on 16 vCPUs (AMD EPYC).", "r²SCAN+rVV10 potentials and edges of a bulk crystal in our DFT code (14 atoms): 9 s on 16 vCPUs (Intel Xeon).", "HSE06 band edges of a bulk crystal in our DFT code (14 atoms): 10 s on 16 vCPUs (AMD EPYC).", "r²SCAN+rVV10 relaxation of a slab in our DFT code, 3 runs (24 to 108 atoms): 36 to 232 s each on 16 vCPUs (AMD EPYC, Intel Xeon).", "r²SCAN+rVV10 single point of a slab in our DFT code (108 atoms): 261 s on 60 vCPUs (AMD EPYC).", "r²SCAN+rVV10 single point of a slab in our DFT code, 2 runs (24 to 84 atoms): 163 to 219 s each on 16 vCPUs (Intel Xeon)."]}